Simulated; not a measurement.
{"formula": "Y5Rh6In", "space_group": "Immm", "property": "plasma frequency and Fermi velocity", "method": {"name": "r²SCAN", "program": "The DFT code and BoltzTraP2 26.3.1", "known_error": "In our tests on 28 metals, its plasma frequencies missed the measured ones by 13% in the median and were mostly too high, most of all in the magnets Fe and FeSn, at 1.7 and 2.6 times the measured."}, "notes": ["BoltzTraP2 interpolated the bands from 2800 irreducible k-points. The sums over the Fermi surface are at 300 K, without spin–orbit coupling. The plasma frequency is Drude's, unscreened. All electrons are taken to have one mean free path λ, which isn't calculated. Correlations that make electrons heavier are left out."], "values": {"plasma_frequency_eV": 3.62, "rms_fermi_velocity_1e5_m_per_s": 4.92, "resistivity_times_mean_free_path_1e-16_ohm_m2": 20.0, "lowest_plasma_frequency_eV": 3.19, "highest_plasma_frequency_eV": 3.95, "resistivity_times_mean_free_path_along_best_axis_1e-16_ohm_m2": 17.2, "resistivity_times_mean_free_path_along_worst_axis_1e-16_ohm_m2": 24.6}, "structure": {"cell": {"a": 4.768, "b": 6.788, "c": 14.28}, "sites": [["Y", "2a", 0, 0, 0], ["Y", "4i", 0, 0, 0.3432], ["Y", "4j", 0.5, 0, 0.1703], ["Rh", "4h", 0, 0.2555, 0.5], ["Rh", "8l", 0, 0.2498, 0.1654], ["In", "2d", 0.5, 0, 0.5]], "relaxed_in": "r²SCAN", "starting_structure": "a guess, made by putting other elements into another crystal's structure, and relaxing or resizing it with learned potentials"}, "ground_state": {"method": "r²SCAN", "program": "dft", "energy_above_hull_meV_per_atom": 13, "magnetic_order": "none"}, "notes_on_the_results": {"notes": ["The plasma frequency is 3.95 eV along a, 3.67 along c and 3.19 along b, with a root mean square of 3.62. On their own k-mesh, these sums have 0.40 states per eV and atom at the Fermi level.", "The resistivity times λ is 17.2 × 10⁻¹⁶ Ω m² along a, 19.6 along c and 24.6 along b, with a harmonic mean of 20.0."]}, "run_times": {"this_property": ["r²SCAN single point with band energies, 11 runs (12 atoms, 192 k-points): from 9 s (bands at 65 k-points) to 44 s (bands at 933 k-points) on 16 vCPUs (AMD EPYC), summing to 5.0 min.", "BoltzTraP2, band interpolation and Boltzmann transport, 5 runs (12 atoms): from 5 s (7 bands, 65 irreducible k-points) to 55 s (8 bands, 2,800 irreducible k-points) on 4 vCPUs (AMD EPYC), summing to 81 s.", "Together these used 86 vCPU-minutes."]}}